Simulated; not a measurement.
{"material": "Fddd TiGe₂(111) on R-3m NaInS₂(10-14)", "family": "metals on semiconductors and insulators", "design": {"substrate": "NaInS2", "film": "TiGe2", "fit": 1}, "method": "One abrupt interface between two stoichiometric slabs in vacuum, at 0 K, with the film strained to the substrate. Each crystal was relaxed beforehand in r²SCAN+rVV10 in VASP. The learned potential PET-MAD ranked its faces and endings, and with D3 chose the arrangement, and but for a ferromagnet set the film's thinning and inner displacements and each slab's far face, which DFT holds as they are. r²SCAN+rVV10 in our DFT code (PAW, 480 eV, dipole correction) relaxed up to 6 Å on each side of the interface, and the same atoms of each slab alone, for up to three pairs of endings. The values are those of the pair with the highest work of separation less what its two cuts cost in the potential. Band edges are those of the unstrained bulk crystals in HSE06, plus any spin–orbit shift from r²SCAN in VASP, lined up by the atoms' potentials in each slab's middle, and followed to the interface along any field there.", "check_against_measurements": {"summary": "The barriers were compared with published measurements on 249 pairs, whatever face was measured and with a pair's two barriers related by its measured gap, and were 0.45 eV off for electrons and 0.53 for holes (root mean square), with the largest misses on wide gaps. Their differences between two substrates under one metal beat predicting none, though for electrons only narrowly without the gaps of over 5 eV, but those between two metals on one substrate didn't: they were 0.44 eV off against 0.38, though 70% of those measured at 0.2 eV or more had the right sign. The works were compared with those of 62 pairs, mostly from liquid drops on ceramics or glass and then raised by 28% (the median by which the solid metals' calculated surface energies exceed their liquids' measured surface tensions), and were 0.76 J/m² too high on average, most of all on nitrides, SiC and diamond, and their differences were worse than predicting none (1.04 against 0.54 J/m²). The dipole is unchecked. Where two metals' barriers were calculated to differ by 0.65 eV or more, the measured difference was typically a third of that, so a ranking of metals is the calculation's, and may not hold in real contacts. The 25 electron barriers that were calculated at 0.6 eV or less, with 1.5 eV or more for holes, were 0.5 eV too low on average. About a fifth of the library was added after this comparison: most of its magnets, ordered alloys and semimetals, every crystal of over 24 atoms, and those with Pr, Nd or a noble gas. Eleven electron barriers with those metals, seven of them Cr's, were then 0.77 eV off, or 0.43 without Cr on BN, which was 2.2 eV too low. Three more were stopped unfinished.", "properties": {"electron barrier": {"bar": "missed, with an error in a change of substrate of 0.63 eV, against a bar of 0.40 and 1.31 for predicting no change", "least_change_taken_as_resolved": "0.65 eV"}, "hole barrier": {"bar": "missed, with an error in a change of substrate of 0.80 eV, against a bar of 0.40 and 1.71 for predicting no change", "least_change_taken_as_resolved": "0.8 eV"}}, "failed": {"a barrier's change between two metals on one substrate": "an error of 0.44 eV, against a bar of 0.40 and 0.38 for predicting no change", "work of separation": "an error in a change of 1.04 J/m², against a bar of 0.45 and 0.54 for predicting no change"}}, "known_limit": "Against measurements of liquid metals on crystals with a gap, this method's works of separation did worse than predicting no change. They are those of ideal, clean faces, and can be many times the measured ones, above all on diamond, SiC and nitrides. Our DFT code often warns that a k-mesh, which is shifted off Γ, lacks the crystal's symmetry. For 107 bulk crystals with that warning, the HSE06 gaps were within 0.1 eV of VASP's. Its effect on the slabs is untested.", "warnings": ["Nothing tests whether the two crystals would react, or whether this interface could be grown. Other faces, endings or oxygen contents can give very different values."], "substrate": {"formula": "NaInS2", "space_group": "R-3m", "lattice_lengths_A": [3.808, 3.808, 19.697], "face": "(10-14)", "cells_in_the_ending": 1, "outer_planes_before_relaxing": "NaInS₂, NaInS₂ at 2.8 Å", "hse06_gap_eV": 2.8, "spin_orbit_coupling_included": true, "bare_ionisation_energy_eV": 6.07, "bare_electron_affinity_eV": 3.27}, "film": {"formula": "TiGe2", "space_group": "Fddd", "lattice_lengths_A": [5.016, 8.589, 8.74], "face": "(111)", "cells_in_the_ending": 1, "outer_planes_before_relaxing": "Ge, Ge at 1.0 Å, Ti at 1.3 Å, Ti at 2.3 Å", "bare_work_function_eV": 4.42}, "fit": "5 cells of TiGe₂(111) on 4 of NaInS₂(10-14), with [2-1-1] along [1-210], in 120.3 Å² and 202 atoms; the film is strained by +3.2% and −3.9% in the plane and +0.5% along its normal", "values": {"electron_barrier_eV": 0.87, "hole_barrier_eV": 1.93, "work_of_separation_J_per_m2": 0.4, "shortest_distance_across_A": 2.32, "interface_dipole_eV": 0.28}, "standard_errors": {}, "definitions": {"electron_barrier_eV": "The substrate's conduction edge less the Fermi level.", "hole_barrier_eV": "The Fermi level less the substrate's valence edge.", "work_of_separation_J_per_m2": "The energy to part the interface into two relaxed slabs, with the film still strained.", "shortest_distance_across_A": "The shortest distance between an atom of the substrate and one of the film.", "interface_dipole_eV": "How far joining raises the film's levels against the substrate's, from where a common vacuum level puts them."}, "search": ["the learned potential PET-MAD, with D3's dispersion, relaxed 32 placings, and has a work of separation of 0.47 J/m² for this one", "NaInS₂ ends, before relaxing and in one cell of its face, in NaInS₂, NaInS₂ at 2.8 Å", "TiGe₂ ends, before relaxing and in one cell of its face, in Ge, Ge at 1.0 Å, Ti at 1.3 Å, Ti at 2.3 Å"], "other_endings": [], "bonding": "shortest distance across 2.32 Å (Ge–S, the film's atom first); contacts within 1.17 times their covalent radii and 0.7 Å of both atoms' shortest: Ge–S 0.8 per nm² at 2.32 Å, Ti–S 0.8 per nm² at 2.55 Å, Ge–In 1.7 per nm² at 2.69–2.88 Å, Ge–Na 1.7 per nm² at 3.03–3.25 Å, Ti–Na 0.8 per nm² at 3.79 Å", "structure": {"cell_A": [[-7.615, 0.0, 0.0], [-3.808, -15.804, 0.0], [0.0, 0.0, 43.2]], "symbols": "S Na In S S Na In S S Na In S S Na In S S Na In S S Na In S S Na In S S Na In S S Na In S S Na In S S Na In S S Na In S S Na In S S Na In S S Na In S S Na In S S Na In S S Na In S S Na In S S Na In S S Na In S S Na In S S Na In S S Na In S S Na In S S Na In S S Na In S S Na In S Ge Ge Ti Ti Ge Ge Ge Ge Ti Ti Ge Ge Ge Ge Ti Ti Ge Ge Ge Ge Ti Ti Ge Ge Ge Ge Ti Ti Ge Ge Ge Ge Ti Ti Ge Ge Ge Ge Ti Ti Ge Ge Ge Ge Ti Ti Ge Ge Ge Ge Ti Ti Ge Ge Ge Ge Ti Ti Ge Ge Ge Ge Ti Ti Ge Ge Ge Ge Ti Ti Ge Ge Ge Ge Ti Ti Ge Ge Ge Ge Ti Ti Ge Ge Ge Ge Ti Ti Ge Ge", "substrate_atoms": 112, "positions_from_the_learned_potential_A": [[-5.71, -0.96, 6.55], [-3.8, -3.14, 6.72], [-3.8, -7.21, 6.99], [-5.71, -5.35, 6.85], [-3.81, -7.06, 9.53], [-5.71, -1.3, 9.46], [-5.71, -5.22, 9.5], [-3.81, -3.41, 9.59], [-5.71, -5.22, 12.16], [-3.81, -7.34, 12.26], [-3.81, -3.39, 12.26], [-5.71, -1.56, 12.36], [-3.81, -3.38, 14.9], [-5.71, -5.5, 15.0], [-5.71, -1.55, 15.0], [-3.81, -7.63, 15.1], [-5.71, -1.55, 17.64], [-3.81, -3.67, 17.74], [-3.81, -7.62, 17.74], [-5.71, -5.79, 17.84], [-3.8, -7.57, 20.4], [-5.71, -1.81, 20.46], [-5.72, -5.77, 20.46], [-3.76, -3.89, 20.64], [-5.72, -5.83, 23.07], [-7.64, -7.98, 23.13], [-7.6, -3.98, 23.35], [-5.5, -2.12, 23.39], [-1.9, -0.96, 6.55], [-7.61, -3.14, 6.72], [-7.61, -7.21, 6.99], [-1.91, -5.35, 6.85], [-7.62, -7.06, 9.53], [-1.9, -1.3, 9.46], [-1.9, -5.22, 9.5], [-7.62, -3.41, 9.59], [-1.9, -5.22, 12.16], [-7.62, -7.34, 12.26], [-7.62, -3.39, 12.26], [-1.9, -1.56, 12.36], [-7.62, -3.38, 14.9], [-1.9, -5.5, 15.0], [-1.9, -1.55, 15.0], [-7.62, -7.63, 15.1], [-1.9, -1.55, 17.64], [-7.62, -3.67, 17.74], [-7.62, -7.62, 17.74], [-1.9, -5.79, 17.84], [-7.62, -7.6, 20.38], [-1.87, -1.81, 20.46], [-1.88, -5.76, 20.48], [-7.6, -3.9, 20.69], [-1.86, -5.79, 23.16], [-3.86, -7.92, 23.25], [-3.83, -4.1, 23.21], [-1.48, -1.98, 24.06], [-5.71, -8.86, 6.55], [-3.8, -11.04, 6.72], [-3.8, -15.11, 6.99], [-5.71, -13.25, 6.85], [-3.81, -14.97, 9.53], [-5.71, -9.2, 9.46], [-5.71, -13.12, 9.5], [-3.81, -11.32, 9.59], [-5.71, -13.12, 12.16], [-3.81, -15.24, 12.26], [-3.81, -11.29, 12.26], [-5.71, -9.46, 12.36], [-3.81, -11.28, 14.9], [-5.71, -13.41, 15.0], [-5.71, -9.46, 15.0], [-3.81, -15.53, 15.1], [-5.71, -9.45, 17.64], [-3.81, -11.57, 17.74], [-3.81, -15.52, 17.74], [-5.71, -13.69, 17.84], [-3.81, -15.51, 20.41], [-5.72, -9.71, 20.48], [-5.73, -13.7, 20.42], [-3.83, -11.84, 20.46], [-5.7, -13.67, 23.05], [-7.5, -15.78, 23.32], [-7.62, -11.82, 23.05], [-5.77, -10.11, 23.36], [-9.51, -8.86, 6.55], [-7.61, -11.04, 6.72], [-7.61, -15.11, 6.99], [-9.52, -13.25, 6.85], [-7.62, -14.97, 9.53], [-9.52, -9.2, 9.46], [-9.52, -13.12, 9.5], [-7.62, -11.32, 9.59], [-9.52, -13.12, 12.16], [-7.62, -15.24, 12.26], [-7.62, -11.29, 12.26], [-9.52, -9.46, 12.36], [-7.62, -11.28, 14.9], [-9.52, -13.41, 15.0], [-9.52, -9.46, 15.0], [-7.62, -15.53, 15.1], [-9.52, -9.45, 17.64], [-7.62, -11.57, 17.74], [-7.62, -15.52, 17.74], [-9.52, -13.69, 17.84], [-7.61, -15.52, 20.42], [-9.55, -9.71, 20.43], [-9.52, -13.7, 20.45], [-7.65, -11.84, 20.5], [-9.54, -13.58, 23.09], [-11.33, -15.68, 23.26], [-3.89, -11.81, 22.98], [-9.6, -10.08, 23.43], [-9.83, -13.87, 36.65], [-5.83, -0.64, 36.0], [-4.32, -15.3, 35.57], [-3.51, -12.04, 34.7], [-9.66, -14.2, 34.18], [-5.05, -14.11, 33.38], [-7.38, -0.46, 33.04], [-10.38, -13.04, 32.02], [-8.91, -15.19, 31.73], [-4.2, -15.16, 30.74], [-6.55, -1.46, 30.3], [-9.54, -14.12, 29.41], [-4.23, -13.11, 29.06], [-7.33, -0.4, 27.83], [-5.81, -15.07, 27.78], [-8.72, -14.96, 26.87], [-3.42, -13.9, 26.5], [-5.83, -1.24, 25.5], [-2.21, -1.22, 36.65], [-2.02, -3.81, 36.0], [-4.32, -2.65, 35.57], [-7.32, -15.2, 34.7], [-2.05, -1.56, 34.18], [-5.05, -1.47, 33.38], [-3.57, -3.62, 33.04], [-2.76, -0.4, 32.02], [-1.29, -2.55, 31.73], [-4.22, -2.51, 30.73], [-2.73, -4.61, 30.4], [-1.85, -1.39, 29.42], [-4.23, -0.46, 29.03], [-3.48, -3.52, 28.18], [-5.81, -2.54, 27.79], [-1.18, -2.54, 26.48], [-3.42, -1.27, 26.49], [-3.09, -4.35, 25.8], [-2.21, -7.54, 36.65], [-9.64, -10.13, 36.0], [-4.32, -8.98, 35.57], [-3.51, -5.72, 34.7], [-2.05, -7.88, 34.18], [-5.05, -7.79, 33.38], [-3.57, -9.94, 33.04], [-2.76, -6.72, 32.02], [-8.91, -8.87, 31.73], [-4.22, -8.85, 30.77], [-2.73, -10.96, 30.44], [-1.94, -7.79, 29.47], [-4.25, -6.76, 29.16], [-3.48, -9.81, 28.27], [-5.8, -8.8, 27.85], [-8.78, -8.78, 27.02], [-3.48, -7.76, 26.49], [-3.02, -10.24, 25.72], [-6.02, -4.38, 36.65], [-5.83, -6.97, 36.0], [-8.13, -5.82, 35.57], [-7.32, -2.56, 34.7], [-5.85, -4.72, 34.18], [-1.24, -4.63, 33.38], [-7.38, -6.78, 33.04], [-6.57, -3.56, 32.02], [-5.1, -5.71, 31.73], [-8.04, -5.66, 30.73], [-6.54, -7.8, 30.48], [-5.75, -4.61, 29.44], [-8.1, -3.63, 28.89], [-7.26, -6.66, 28.36], [-2.0, -5.74, 27.78], [-4.98, -5.75, 26.94], [-7.09, -4.41, 26.21], [-7.2, -7.0, 25.97], [-6.02, -10.71, 36.65], [-5.83, -13.29, 36.0], [-8.13, -12.14, 35.57], [-7.32, -8.88, 34.7], [-5.85, -11.04, 34.18], [-8.85, -10.95, 33.38], [-7.38, -13.1, 33.04], [-6.57, -9.88, 32.02], [-5.1, -12.03, 31.73], [-8.03, -12.01, 30.76], [-6.53, -14.12, 30.44], [-5.7, -10.94, 29.45], [-8.04, -9.92, 29.17], [-7.28, -12.96, 28.3], [-9.58, -11.93, 27.79], [-4.88, -11.84, 26.89], [-7.23, -10.74, 26.56], [-6.99, -13.23, 25.82]], "relaxed_positions_A": [[-5.71, -0.96, 6.55], [-3.8, -3.14, 6.72], [-3.8, -7.21, 6.99], [-5.71, -5.35, 6.85], [-3.81, -7.06, 9.53], [-5.71, -1.3, 9.46], [-5.71, -5.22, 9.5], [-3.81, -3.41, 9.59], [-5.71, -5.22, 12.16], [-3.81, -7.34, 12.26], [-3.81, -3.39, 12.26], [-5.71, -1.56, 12.36], [-3.81, -3.38, 14.9], [-5.71, -5.5, 15.0], [-5.71, -1.55, 15.0], [-3.81, -7.63, 15.1], [-5.71, -1.55, 17.64], [-3.81, -3.67, 17.74], [-3.81, -7.62, 17.74], [-5.71, -5.79, 17.84], [-3.79, -7.59, 20.37], [-5.7, -1.82, 20.5], [-5.7, -5.77, 20.48], [-3.75, -3.91, 20.64], [-5.7, -5.87, 23.05], [-7.62, -7.99, 23.17], [-7.57, -4.01, 23.37], [-5.52, -2.12, 23.37], [-1.9, -0.96, 6.55], [-7.61, -3.14, 6.72], [-7.61, -7.21, 6.99], [-1.91, -5.35, 6.85], [-7.62, -7.06, 9.53], [-1.9, -1.3, 9.46], [-1.9, -5.22, 9.5], [-7.62, -3.41, 9.59], [-1.9, -5.22, 12.16], [-7.62, -7.34, 12.26], [-7.62, -3.39, 12.26], [-1.9, -1.56, 12.36], [-7.62, -3.38, 14.9], [-1.9, -5.5, 15.0], [-1.9, -1.55, 15.0], [-7.62, -7.63, 15.1], [-1.9, -1.55, 17.64], [-7.62, -3.67, 17.74], [-7.62, -7.62, 17.74], [-1.9, -5.79, 17.84], [-7.61, -7.61, 20.35], [-1.86, -1.83, 20.58], [-1.87, -5.76, 20.5], [-7.59, -3.91, 20.66], [-1.83, -5.83, 23.1], [-3.84, -7.91, 23.3], [-3.8, -4.12, 23.26], [-1.49, -2.02, 23.98], [-5.71, -8.86, 6.55], [-3.8, -11.04, 6.72], [-3.8, -15.11, 6.99], [-5.71, -13.25, 6.85], [-3.81, -14.97, 9.53], [-5.71, -9.2, 9.46], [-5.71, -13.12, 9.5], [-3.81, -11.32, 9.59], [-5.71, -13.12, 12.16], [-3.81, -15.24, 12.26], [-3.81, -11.29, 12.26], [-5.71, -9.46, 12.36], [-3.81, -11.28, 14.9], [-5.71, -13.41, 15.0], [-5.71, -9.46, 15.0], [-3.81, -15.53, 15.1], [-5.71, -9.45, 17.64], [-3.81, -11.57, 17.74], [-3.81, -15.52, 17.74], [-5.71, -13.69, 17.84], [-3.8, -15.52, 20.4], [-5.71, -9.71, 20.48], [-5.72, -13.7, 20.45], [-3.82, -11.86, 20.46], [-5.71, -13.63, 23.07], [-7.49, -15.77, 23.42], [-7.63, -11.76, 23.02], [-5.76, -10.08, 23.27], [-9.51, -8.86, 6.55], [-7.61, -11.04, 6.72], [-7.61, -15.11, 6.99], [-9.52, -13.25, 6.85], [-7.62, -14.97, 9.53], [-9.52, -9.2, 9.46], [-9.52, -13.12, 9.5], [-7.62, -11.32, 9.59], [-9.52, -13.12, 12.16], [-7.62, -15.24, 12.26], [-7.62, -11.29, 12.26], [-9.52, -9.46, 12.36], [-7.62, -11.28, 14.9], [-9.52, -13.41, 15.0], [-9.52, -9.46, 15.0], [-7.62, -15.53, 15.1], [-9.52, -9.45, 17.64], [-7.62, -11.57, 17.74], [-7.62, -15.52, 17.74], [-9.52, -13.69, 17.84], [-7.6, -15.52, 20.41], [-9.54, -9.71, 20.46], [-9.52, -13.69, 20.48], [-7.64, -11.85, 20.46], [-9.52, -13.56, 23.09], [-11.34, -15.64, 23.34], [-3.87, -11.78, 23.02], [-9.58, -10.06, 23.33], [-9.82, -13.91, 36.7], [-5.82, -0.68, 36.05], [-4.31, -15.34, 35.63], [-3.51, -12.08, 34.76], [-9.65, -14.24, 34.24], [-5.04, -14.15, 33.44], [-7.37, -0.5, 33.09], [-10.37, -13.08, 32.07], [-8.9, -15.23, 31.79], [-4.23, -15.18, 30.77], [-6.57, -1.49, 30.37], [-9.55, -14.14, 29.47], [-4.22, -13.11, 29.15], [-7.36, -0.46, 27.87], [-5.81, -15.07, 27.89], [-8.74, -15.02, 26.92], [-3.48, -13.97, 26.58], [-5.84, -1.29, 25.52], [-2.2, -1.26, 36.7], [-2.01, -3.84, 36.05], [-4.31, -2.69, 35.63], [-7.31, -15.24, 34.76], [-2.04, -1.6, 34.24], [-5.04, -1.5, 33.44], [-3.56, -3.66, 33.09], [-2.76, -0.43, 32.07], [-1.29, -2.59, 31.79], [-4.22, -2.52, 30.8], [-2.74, -4.65, 30.48], [-1.89, -1.42, 29.51], [-4.25, -0.46, 29.1], [-3.51, -3.53, 28.28], [-5.82, -2.56, 27.83], [-1.2, -2.52, 26.47], [-3.47, -1.36, 26.54], [-3.2, -4.22, 25.88], [-2.2, -7.58, 36.7], [-9.63, -10.17, 36.05], [-4.31, -9.02, 35.63], [-3.51, -5.76, 34.76], [-2.04, -7.92, 34.24], [-5.04, -7.83, 33.44], [-3.56, -9.98, 33.09], [-2.76, -6.76, 32.07], [-8.9, -8.91, 31.79], [-4.22, -8.86, 30.82], [-2.75, -10.98, 30.49], [-1.94, -7.81, 29.5], [-4.24, -6.78, 29.18], [-3.49, -9.83, 28.31], [-5.8, -8.83, 27.89], [-8.82, -8.82, 27.03], [-3.52, -7.76, 26.54], [-3.15, -10.28, 25.81], [-6.01, -4.42, 36.7], [-5.82, -7.0, 36.05], [-8.12, -5.85, 35.63], [-7.31, -2.6, 34.76], [-5.85, -4.76, 34.24], [-1.23, -4.67, 33.44], [-7.37, -6.82, 33.09], [-6.56, -3.59, 32.07], [-5.09, -5.75, 31.79], [-8.04, -5.66, 30.78], [-6.56, -7.84, 30.51], [-5.77, -4.64, 29.49], [-8.1, -3.6, 28.95], [-7.27, -6.68, 28.4], [-2.0, -5.73, 27.82], [-5.02, -5.74, 27.0], [-7.09, -4.39, 26.18], [-7.29, -6.98, 26.01], [-6.01, -10.74, 36.7], [-5.82, -13.33, 36.05], [-8.12, -12.18, 35.63], [-7.31, -8.92, 34.76], [-5.85, -11.08, 34.24], [-8.85, -10.99, 33.44], [-7.37, -13.14, 33.09], [-6.56, -9.92, 32.07], [-5.09, -12.07, 31.79], [-8.03, -12.02, 30.8], [-6.56, -14.15, 30.49], [-5.72, -10.96, 29.5], [-8.04, -9.94, 29.19], [-7.28, -12.94, 28.32], [-9.58, -11.95, 27.89], [-4.92, -11.91, 26.98], [-7.28, -10.82, 26.55], [-7.03, -13.34, 25.85]], "largest_force_eV_per_A": 0.066}, "run_times": ["structure search with the learned potential PET-MAD and D3 (202 atoms): 317 s on 16 vCPUs (AMD EPYC).", "r²SCAN+rVV10 potentials and edges of a bulk crystal in our DFT code (4 atoms): 4 s on 16 vCPUs (AMD EPYC).", "HSE06 band edges of a bulk crystal in our DFT code (4 atoms): 7 s on 16 vCPUs (AMD EPYC).", "r²SCAN+rVV10 relaxation of a slab in our DFT code, 3 runs (90 to 202 atoms): 38 to 1,115 s each on 16 vCPUs (AMD EPYC, Intel Xeon).", "r²SCAN+rVV10 single point of a slab in our DFT code (202 atoms): 128 s on 60 vCPUs (AMD EPYC).", "r²SCAN+rVV10 single point of a slab in our DFT code, 2 runs (90 to 112 atoms): 59 to 61 s each on 16 vCPUs (AMD EPYC)."]}